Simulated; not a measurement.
{"formula": "KSc(SeO3)2", "space_group": "P6_3mc", "property": "Bader charges", "method": {"name": "r²SCAN, with Bader's analysis of the density", "program": "our DFT code", "known_error": "In our tests on over 100 crystals, our DFT code's and VASP's mean charges of an element differed by 0.01 e in the median, and by about 0.3 e at most, in perchlorates, where our DFT code's match a calculation with all the electrons."}, "notes": ["Sites are numbered by element in the order of the structure's list, and are given only where an element's atoms differ by 0.05 e or more.", "A Bader charge is not an oxidation state: in a salt it's usually smaller, and in an alloy it also counts how the atoms share the space.", "Our own script averages the atoms' charges, and gives any maximum of the density on a bond between two like atoms of a non-metal or metalloid to those atoms.", "The remaining notes are on the crystal's structure and ground state.", "The gap in r²SCAN is typically 20 to 30% too narrow, by our tests."], "structure": {"cell": {"a": 5.602, "c": 11.695}, "sites": [["K", "2b", "1/3", "2/3", 0], ["Sc", "2b", "1/3", "2/3", 0.3113], ["Se", "2a", 0, 0, 0.349], ["Se", "2b", "1/3", "2/3", 0.6467], ["O", "6c", 0.1561, 0.8439, 0.4167], ["O", "6c", 0.4908, 0.5092, 0.7095]], "relaxed_in": "r²SCAN", "starting_structure": "a guess, made by putting other elements into another crystal's structure, and relaxing or resizing it with learned potentials"}, "values": {"mean_charges_e": {"K": 0.89, "Sc": 2.17, "Se": 2.11, "O": -1.21}, "charges_of_unlike_sites_e": {"Se1": 2.07, "Se2": 2.14}, "mean_basin_volumes_Å3": {"K": 20.0, "Sc": 8.3, "Se": 15.2, "O": 16.0}}, "ground_state": {"method": "r²SCAN", "program": "our DFT code", "energy_above_hull_meV_per_atom": 0, "magnetic_order": "none"}, "notes_on_the_results": {"notes": ["The basins leave out 3% of the cell, where the density is under 0.001 electrons per bohr³."]}, "run_times": {"this_property": ["Our DFT code, r²SCAN single point with Bader charges (20 atoms, 196 k-points): 41 s on 4 vCPUs (Intel Xeon)."]}}